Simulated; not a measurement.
{"formula": "MnB12H12", "space_group": "C2/m", "property": "band gap", "method": {"name": "HSE06, without phonons or spin–orbit coupling", "program": "dft", "known_error": "In our tests on 44 magnetic insulators of 3d metals, HSE06 missed the measured gap, mostly an edge of absorption, by 0.7 eV on average, and was usually too wide."}, "notes": ["Whether the gap is direct is judged in the zone of the magnetic cell, which is twice as large as the crystal's primitive cell and folds its bands.", "Excitations within a partly filled d shell can absorb light far below this gap.", "The remaining notes are on the crystal's structure and ground state.", "r²SCAN+rVV10 can choose the wrong magnetic order, or give one to a crystal that really has none."], "values": {"band_gap_eV": 4.98, "gap_type": "direct", "least_direct_gap_eV": 4.98}, "structure": {"cell": {"a": 10.737, "b": 7.074, "c": 11.486, "beta": 101.72}, "sites": [["Mn", "4i", 0.2376, 0, 0.1873], ["B", "4i", 0.0485, 0, 0.7974], ["B", "4i", 0.191, 0, 0.9088], ["B", "4i", 0.1955, 0, 0.6152], ["B", "4i", 0.3396, 0, 0.728], ["B", "8j", 0.0765, 0.1253, 0.6717], ["B", "8j", 0.147, 0.2006, 0.8191], ["B", "8j", 0.1905, 0.375, 0.1462], ["B", "8j", 0.2385, 0.1992, 0.7069], ["H", "4i", 0.0505, 0, 0.1682], ["H", "4i", 0.1816, 0, 0.0116], ["H", "4i", 0.1996, 0, 0.5128], ["H", "4i", 0.4411, 0, 0.7026], ["H", "8j", 0.0034, 0.2164, 0.3898], ["H", "8j", 0.1097, 0.2869, 0.0819], ["H", "8j", 0.1126, 0.3436, 0.8614], ["H", "8j", 0.228, 0.1566, 0.3356]], "relaxed_in": "r²SCAN+rVV10", "starting_structure": "a guess, made by putting other elements into another crystal's structure, and relaxing or resizing it with learned potentials"}, "ground_state": {"method": "r²SCAN+rVV10", "program": "dft", "energy_above_hull_meV_per_atom": 0, "band_gap_eV": 3.53, "magnetic_order": "antiferromagnetic"}, "notes_on_the_results": {"notes": ["The remaining notes are on the crystal's structure and ground state.", "The crystal's relaxation began in space group C2 with 50 atoms in the primitive cell, and ended within 0.03 Å of the higher symmetry of space group C2/m."]}, "run_times": {"this_property": ["HSE06 single point with band energies (100 atoms, 8 k-points, bands at 5 k-points, spin-polarised): 2.1 min on 32 vCPUs (Intel Xeon)."]}}